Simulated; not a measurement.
{"formula": "Ca3InN3", "space_group": "P2_1/c", "property": "relaxed structure and formation energy", "method": {"name": "r²SCAN", "program": "dft", "known_error": "On compounds other than oxides and halides in our tests, it missed measured formation enthalpies by 0.06 eV per atom and volumes by 1.6% on average. Its competing phases and elements may have used any of our builds. Put on one zero, their energies agreed within 0.13 meV per atom in nine of ten, but about one magnetic run in fifty ended in another state."}, "notes": ["A learned potential took the relaxation's first steps, and DFT finished it. No distortion of lower symmetry was looked for, except any that an order of spins or orbitals brings, so the crystal may be unstable against one.", "The hull is built from a list of measured and predicted phases of these elements, in the same method. Most of those were relaxed by a learned potential and then loosely by DFT, which in a few left the potential's cell as it was.", "A label such as Ca1 counts that element's sites, in the structure's order.", "The formation energy is relative to fcc Ca, tetragonal In and N₂ molecules.", "The gap in r²SCAN is typically 20 to 30% too narrow, by our tests."], "caution": "Some of these results are doubtful; see the notes after them.", "values": {"formation_energy_eV_per_atom": -0.761, "energy_above_hull_meV_per_atom": 51, "cohesive_energy_eV_per_atom": 4.05, "band_gap_eV": 1.59, "gap_is_direct": false, "least_direct_gap_eV": 1.62, "density_g_per_cm3": 3.96, "volume_Å3_per_atom": 16.59, "magnetic_order": "none", "dimensions_of_bonding": 3, "is_polar": false, "nearest_neighbours_Å": {"In–N": 2.11, "Ca–N": 2.33}, "neighbours": {"Ca1": "4 N (2 at 2.36, 1 at 2.42 and 1 at 2.70 Å) [CaN₄, with angles of 87 to 132°]", "Ca2": "4 N at 2.33 to 2.49 Å [CaN₄, with angles of 87 to 131°]", "Ca3": "6 N (5 at 2.34 to 2.66 and 1 at 3.22 Å) and 4 Ca at 3.13 to 3.24 Å [CaN₆ octahedron, uneven bonds, angles 81 to 110°]", "In": "4 N at 2.11 to 2.27 Å and 1 In at 3.04 Å [InN₄, with angles of 95 to 144°]", "N1": "2 In at 2.20 and 2.27 Å and 4 Ca at 2.36 to 2.70 Å", "N2": "1 In at 2.11 Å and 4 Ca at 2.34 to 2.53 Å", "N3": "1 In at 2.23 Å and 6 Ca (5 at 2.33 to 2.66 and 1 at 3.22 Å)"}, "shortest_distances_of_other_pairs_Å": {"Ca–In": 3.1}, "lowest_mixture_of_other_formulas": [{"formula": "CaN", "space_group": "C2/m", "share_of_atoms": 0.571, "formation_energy_eV_per_atom": -0.856, "structure_is_by_analogy": true}, {"formula": "CaInN", "space_group": "Cmcm", "share_of_atoms": 0.429, "formation_energy_eV_per_atom": -0.752, "structure_is_from": "our own calculations"}], "energy_above_that_mixture_meV_per_atom": 51}, "structure": {"cell": {"a": 7.11, "b": 6.121, "c": 10.67, "beta": 89.69}, "sites": [["Ca", "4e", 0.1274, 0.1658, 0.1691], ["Ca", "4e", 0.3581, 0.7716, 0.8188], ["Ca", "4e", 0.4008, 0.2565, 0.9373], ["In", "4e", 0.148, 0.6373, 0.065], ["N", "4e", 0.1181, -0.0046, 0.3673], ["N", "4e", 0.2883, 0.5667, 0.5277], ["N", "4e", 0.3721, 0.06, 0.6579]], "relaxed_in": "r²SCAN", "before_relaxation": {"source": "a guess, made by putting other elements into another crystal's structure, and relaxing or resizing it with learned potentials", "space_group": "P2_1/c", "cell": {"a": 7.087, "b": 6.241, "c": 10.548, "beta": 90.83}, "sites": [["Ca", "4e", 0.1129, 0.1507, 0.1655], ["Ca", "4e", 0.3674, 0.7434, 0.8258], ["Ca", "4e", 0.3818, 0.213, 0.9143], ["In", "4e", 0.1567, 0.6195, 0.0725], ["N", "4e", 0.1279, 0.0101, 0.3732], ["N", "4e", 0.2921, 0.5833, 0.5351], ["N", "4e", 0.3466, 0.0656, 0.6958]]}}, "notes_on_the_results": {"notes": ["The crystal's relaxation moved far from the starting structure.", "Through its 4 N, Ca1 shares edges with 2 Ca and 1 In, and corners with 10 Ca (Ca–N–Ca 85 to 166°) and 4 In. Through its 4 N, Ca2 shares edges with 4 Ca and 1 In, and corners with 8 Ca (Ca–N–Ca 85 to 160°) and 3 In. Through its 6 N, Ca3 shares edges with 8 Ca and 2 In, and corners with 8 Ca (Ca–N–Ca 125 to 166°) and 3 In. Through its 4 N, In shares edges with 4 Ca and 1 In, and corners with 10 Ca.", "Learned potentials relaxed some other structures of this formula and put them higher, and DFT didn't calculate them, so one may still be lower.", "No moments survive from a start with parallel spins.", "The band gap is indirect, from the zone-boundary point k = (0, 0.5, 0.5) to Γ. The least direct gap lies at Γ. Here k is in the reciprocal axes of the conventional cell."]}, "run_times": {"relaxation_and_ground_state": ["The learned potential PET-MAD, first guess at the structure, which DFT may not use (28 atoms): 15 s on 4 vCPUs (AMD EPYC).", "r²SCAN single point, 2 runs (28 atoms): 8 s (90 k-points) and 16 s (24 k-points, spin-polarised) on 16 vCPUs.", "r²SCAN relaxation (28 atoms, 24 k-points, 9 steps): 13 s on 16 vCPUs (AMD EPYC).", "r²SCAN single point with band energies, 2 runs (28 atoms, 24 k-points): 10 s (bands at 25 k-points) and 30 s (bands at 73 k-points) on 16 vCPUs (Intel Xeon).", "Together these used 22 vCPU-minutes."]}}